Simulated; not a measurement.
{"formula": "NaPaCl6", "space_group": "R-3", "property": "effective masses", "method": {"name": "r²SCAN+rVV10 without spin–orbit coupling or phonons, as the bare bands' conductivity masses, averaged over each edge's carriers at 300 K", "program": "The DFT code and BoltzTraP2 26.3.1"}, "notes": ["A carrier's mass is the harmonic mean over directions.", "The distance to the next band is the least at one k-point, among the states within 0.1 eV of the edge.", "Values are capped at 50 mₑ. A heavier mass is only rough, and the interpolation's noise can make it far too light.", "In reality an actinide's 5f bands are much changed by spin–orbit coupling and by correlation, which are left out, so the figures for any edge that is made of them are only a rough guide.", "Coordinates of k are in the reciprocal axes of the conventional cell.", "The remaining notes are on the crystal's structure and ground state.", "Few compounds of Pa have been made, so a missing competing phase is likelier than usual.", "Where empty 5f levels set the gap, that in r²SCAN+rVV10 can be far narrower than a hybrid functional's, and we haven't tested it against measurement.", "With spin–orbit coupling a gap in r²SCAN+rVV10 is usually too narrow, so it needn't be nearer the real one than the gap without."], "caution": "Some of these results are doubtful; see the notes after them.", "values": {"electron_mass_mₑ": "over 50", "electron_masses_by_direction_mₑ": {"in the ab plane": "over 50", "along c": "over 50"}, "electron_density_of_states_mass_mₑ": 45, "effective_density_of_conduction_states_at_300_K_per_cm3": 7.7e+21, "conduction_bottom_at": "zone-boundary point k = (0.5, 0, 0.5)", "distance_to_the_next_conduction_band_eV": 0.2, "hole_mass_mₑ": 8.4, "hole_masses_by_direction_mₑ": {"in the ab plane": 7.7, "along c": 10}, "hole_density_of_states_mass_mₑ": 24, "effective_density_of_valence_states_at_300_K_per_cm3": 3e+21, "valence_top_at": "zone-boundary point k = (0, 0.5, 1)", "distance_to_the_next_valence_band_eV": 0.0}, "structure": {"cell": {"a": 6.511, "c": 18.308}, "sites": [["Na", "3a", 0, 0, 0], ["Pa", "3b", 0, 0, 0.5], ["Cl", "18f", -0.0156, 0.3121, 0.5805]], "relaxed_in": "r²SCAN+rVV10", "starting_structure": "a guess, made by putting other elements into another crystal's structure, and relaxing or resizing it with learned potentials"}, "ground_state": {"method": "r²SCAN+rVV10", "program": "dft", "energy_above_hull_meV_per_atom": 0, "magnetic_order": "none"}, "notes_on_the_results": {"notes": ["The conduction band comes within 0.02 eV of its bottom at the zone-boundary point k = (0, 0.5, 1) too.", "Electrons, whose edge lies at the zone-boundary point k = (0.5, 0, 0.5): 940 mₑ in the ab plane and over 100000 along c, with a harmonic mean of 1400. Their band comes within 0.02 eV of that edge at the zone-boundary point k = (0, 0.5, 1), where the gap counts as direct. Their density-of-states mass, with all bands and valleys, is 45.5 mₑ. At the edge's own wavevector, the next band lies 0.30 eV higher. Among the states within 0.1 eV of the edge, that vertical distance falls to about 0.20 eV."], "on_the_method": {"known_error": "We have no test on bands as narrow as its electrons' and holes', whose masses depend strongly on the functional, and whose real carriers often hop as small polarons."}}, "run_times": {"this_property": ["r²SCAN+rVV10 single point with band energies, 2 runs (8 atoms, 50 k-points): 8 s (bands at 2 k-points) and 14 s (bands at 43 k-points) on 4 vCPUs (Intel Xeon).", "r²SCAN+rVV10 single point with band energies, 4 runs (8 atoms, 50 k-points): from 10 s to 19 s (both of those: bands at 320 k-points) on 16 vCPUs (Intel Xeon), summing to 55 s.", "BoltzTraP2, band interpolation and Boltzmann transport (8 atoms, 9 bands, 574 irreducible k-points): 11 s on 4 vCPUs (AMD EPYC).", "Together these used 17 vCPU-minutes."]}}